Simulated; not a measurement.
{"formula": "SiTe2", "space_group": "P2_1/c", "property": "Bader charges", "method": {"name": "r²SCAN+rVV10, with Bader's analysis of the density", "program": "our DFT code", "known_error": "In our tests on over 100 crystals, our DFT code's and VASP's mean charges of an element differed by 0.01 e in the median, and by about 0.3 e at most, in perchlorates, where our DFT code's match a calculation with all the electrons."}, "notes": ["A Bader charge is not an oxidation state: in a salt it's usually smaller, and in an alloy it also counts how the atoms share the space.", "Our own script averages the atoms' charges, and gives any maximum of the density on a bond between two like atoms of a non-metal or metalloid to those atoms.", "The values leave out spin–orbit coupling.", "The remaining notes are on the crystal's structure and ground state.", "Without spin–orbit coupling, a narrow gap in r²SCAN+rVV10 of a compound of Sb, Te, Hg or Tl can be too wide as well as too narrow.", "With spin–orbit coupling a gap in r²SCAN+rVV10 is usually too narrow, so it needn't be nearer the real one than the gap without."], "caution": "The crystal's structure or ground state is in some doubt; see the notes after the results.", "structure": {"cell": {"a": 6.59, "b": 18.737, "c": 6.62, "beta": 95.35}, "sites": [["Si", "4e", 0.1208, 0.0651, 0.1188], ["Si", "4e", 0.3571, 0.1964, 0.3582], ["Te", "4e", 0.0121, 0.0499, 0.7449], ["Te", "4e", 0.017, 0.6816, 0.2551], ["Te", "4e", 0.4818, 0.1867, 0.7288], ["Te", "4e", 0.4954, 0.0794, 0.2362]], "relaxed_in": "r²SCAN+rVV10", "starting_structure": "a guess, made by putting other elements into another crystal's structure, and relaxing or resizing it with learned potentials"}, "values": {"mean_charges_e": {"Si": 0.87, "Te": -0.43}, "mean_basin_volumes_Å3": {"Si": 15.9, "Te": 42.9}}, "ground_state": {"method": "r²SCAN+rVV10", "program": "our DFT code", "energy_above_hull_meV_per_atom": 9, "magnetic_order": "none"}, "notes_on_the_results": {"notes": ["The remaining notes are on the crystal's structure and ground state.", "The crystal lies 9 meV per atom above another structure of this formula, one built by analogy with a form of SiS₂, in space group P2_1/c too, whose strongest bonds, judged by their lengths, form a three-dimensional network.", "The ground state's band edges weren't searched for again with spin–orbit coupling, so its gap with that may be too wide."]}, "run_times": {"this_property": ["Our DFT code, r²SCAN+rVV10 single point with Bader charges (24 atoms, 60 k-points): 31 s on 16 vCPUs (AMD EPYC)."]}}